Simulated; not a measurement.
{"material": "F-43m InP(111)B on I4₁22 CdAs₂(100)", "family": "junctions of semiconductors and insulators", "design": {"substrate": "CdAs2", "film": "InP", "fit": 1}, "method": "One abrupt interface between two stoichiometric slabs in vacuum, at 0 K, with the film strained to the substrate. Indices are on the axes of each space group's standard setting. Each crystal was relaxed beforehand in r²SCAN+rVV10 in VASP. The learned potential PET-MAD ranked its faces and endings, and with D3 chose the arrangement, and but for magnetic metals and some other magnets set the film's thinning and inner displacements and each slab's far face, which DFT holds as they are. r²SCAN+rVV10 in our DFT code (PAW, 480 eV, dipole correction) relaxed up to 6 Å on each side of the interface, and the same atoms of each slab alone, for up to three pairs of endings. The values are those of the pair with the highest work of separation less the cost of its two cuts, which is the potential's less what the bare slabs gain in DFT. Band edges are those of the unstrained bulk crystals in HSE06, plus any spin–orbit shift from r²SCAN in VASP, lined up by the atoms' potentials in each slab's middle, and followed to the interface along any field there.", "check_against_measurements": {"summary": "The valence offsets were compared with published measurements on 103 pairs, whatever face was measured, and the conduction offsets on 40, many of them derived from measured gaps. They were 0.91 and 0.93 eV off (root mean square). Half of the valence offsets were within 0.38 eV, but 19 missed by over 1 eV, and the worst by 3.9 eV. Sorted afterwards, those with a face that is said to be made neutral by a partly filled plane, or with a warning of a field, did no better than predicting no change, and those with a gap of over 6 eV were about 1.2 eV off. The work and the dipole are unchecked. About a fifth of the library was added after this comparison: most of its magnets, ordered alloys and semimetals, every crystal of over 24 atoms, and those with Pr, Nd or a noble gas.", "properties": {"valence offset": {"bar": "missed, with a mean error in a change of 0.92 eV, against a bar of 0.35 and 1.76 for predicting no change", "least_change_taken_as_resolved": "0.95 eV"}, "conduction offset": {"bar": "missed, with a mean error in a change of 0.70 eV, against a bar of 0.35 and 1.42 for predicting no change", "least_change_taken_as_resolved": "0.95 eV"}}}, "known_limit": "Our DFT code often warns that a k-mesh, which is shifted off Γ, lacks the crystal's symmetry. For 107 bulk crystals with that warning, the HSE06 gaps were within 0.1 eV of VASP's. Its effect on the slabs is untested.", "warnings": ["Nothing tests how far the two crystals would react in time, or whether this interface could be grown. Other faces, endings or oxygen contents can give very different values."], "caution": "Some of these results are doubtful; see the notes after them.", "substrate": {"formula": "CdAs2", "space_group": "I4_122", "lattice_lengths_A": [7.997, 7.997, 4.701], "face": "(100)", "cells_in_the_ending": 1, "outer_planes_before_relaxing": "Cd, As at 0.5 Å, As₂ at 2.0 Å (the cut goes through a plane of Cd₂, and leaves it partly filled, with Cd)", "on_the_relaxed_bare_face": "each element's outermost atom lies at a depth of 0.0 Å for Cd and 0.1 Å for As", "hse06_gap_eV": 0.91, "r2scan_rvv10_gap_without_spin_orbit_coupling_eV": 0.6, "spin_orbit_coupling_included": true, "bare_ionisation_energy_eV": 4.5, "bare_electron_affinity_eV": 3.59}, "film": {"formula": "InP", "space_group": "F-43m", "lattice_lengths_A": [5.886, 5.886, 5.886], "face": "(111)B", "cells_in_the_ending": 4, "outer_planes_before_relaxing": "In, P₄ at 2.5 Å", "on_the_relaxed_bare_face": "each element's outermost atom lies at a depth of 0.0 Å for In and 1.0 Å for P", "note": "The lattice lengths are the unstrained crystal's, and the bare levels the strained film's.", "hse06_gap_eV": 1.38, "r2scan_rvv10_gap_without_spin_orbit_coupling_eV": 1.06, "spin_orbit_coupling_included": true, "bare_ionisation_energy_eV": 4.93, "bare_electron_affinity_eV": 3.55}, "fit": "8 cells of InP(111)B on 3 of CdAs₂(100), with [10-1] along [010], in 112.8 Å² and 220 atoms; the film is strained by −2.2% and −3.9% in the plane and +2.0% along its normal", "values": {"valence_offset_eV": 0.17, "conduction_offset_eV": 0.64, "work_of_separation_J_per_m2": 1.07, "shortest_distance_across_A": 2.38, "interface_dipole_eV": 0.6, "alignment": "staggered (type II), with the lower conduction edge in CdAs₂ and the higher valence edge in InP"}, "standard_errors": {}, "definitions": {"valence_offset_eV": "The film's valence edge less the substrate's.", "conduction_offset_eV": "The film's conduction edge less the substrate's.", "work_of_separation_J_per_m2": "The energy to part the interface into two relaxed slabs, with the film still strained.", "shortest_distance_across_A": "The shortest distance between an atom of the substrate and one of the film.", "interface_dipole_eV": "How far joining raises the film's levels against the substrate's, from where a common vacuum level puts them."}, "search": ["the learned potential PET-MAD, with D3's dispersion, relaxed 32 placings of 2 pairs of endings, and has a work of separation of 1.18 J/m² for this one", "CdAs₂ ends, before relaxing and in one cell of its face, in Cd, As at 0.5 Å, As₂ at 2.0 Å (the cut goes through a plane of Cd₂, and leaves it partly filled, with Cd)", "InP(111)B is made neutral by a partly filled outer plane, and ends, before relaxing and in 4 cells of its face, in In, P₄ at 2.5 Å"], "other_endings": ["in the same DFT with InP ending in P₃, In₄ at 0.8 Å, which ranks 0.32 J/m² behind: valence offset −0.31 eV, conduction offset +0.16 eV, dipole +1.52 eV and work of separation 0.86 J/m², with a bare ionisation energy of 6.34 eV for InP and P–As nearest across (its joined cell's furthest atom, of Cd, moved 1.13 Å; less sure, for states deep in a bare slab's gap)"], "bonding": "shortest distance across 2.38 Å (P–As, the film's atom first); contacts within 1.17 times their covalent radii and 0.7 Å of both atoms' shortest: P–As 0.9 per nm² at 2.38 Å, P–Cd 3.5 per nm² at 2.43–2.80 Å, In–As 3.5 per nm² at 2.65–2.93 Å, In–Cd 1.8 per nm² at 2.83–3.15 Å", "structure": {"cell_A": [[0.0, 7.997, 0.0], [-14.103, 0.0, 0.0], [0.0, 0.0, 60.48]], "symbols": "Cd As As As As Cd Cd As As As As Cd Cd As As As As Cd Cd As As As As Cd Cd As As As As Cd Cd As As As As Cd Cd As As As As Cd Cd As As As As Cd Cd As As As As Cd Cd As As As As Cd Cd As As As As Cd Cd As As As As Cd Cd As As As As Cd Cd As As As As Cd Cd As As As As Cd Cd As As As As Cd Cd As As As As Cd Cd As As As As Cd In In In P P P P In In In In P P P P In In In In P P P P In In In In P P P P In In In In P P P P In In In In P P P P In In In In P P P P In In In In P P P P In In In In P P P P In In In In P P P P In In In In P P P P In In In In P P P P In In In In P P P P In In In In P P P P In", "substrate_atoms": 108, "positions_from_the_learned_potential_A": [[-4.62, 0.51, 6.9], [-7.41, 2.21, 6.99], [-8.81, 3.61, 8.43], [-6.55, 0.55, 8.6], [-5.24, 2.1, 10.0], [-7.1, 4.06, 10.41], [-8.31, 0.09, 10.68], [-5.29, 5.99, 11.04], [-6.46, 7.51, 12.54], [-8.81, 4.48, 12.54], [-7.64, 6.0, 14.05], [-4.7, 0.0, 14.54], [-5.88, 4.0, 14.54], [-7.64, 2.0, 15.02], [-8.81, 3.51, 16.53], [-6.46, 0.48, 16.53], [-5.29, 2.0, 18.05], [-7.05, 4.0, 18.53], [-8.23, 0.0, 18.53], [-5.29, 6.0, 19.02], [-6.46, 7.51, 20.53], [-8.81, 4.48, 20.53], [-7.64, 6.0, 22.05], [-4.7, 0.0, 22.53], [-5.88, 4.0, 22.53], [-7.64, 2.0, 23.02], [-8.81, 3.51, 24.53], [-6.46, 0.48, 24.53], [-5.28, 1.99, 26.04], [-6.94, 4.09, 26.38], [-8.32, 7.97, 26.45], [-5.2, 6.03, 26.96], [-6.54, 7.45, 28.47], [-8.75, 4.49, 28.27], [-7.71, 5.89, 29.9], [-5.63, 4.12, 30.58], [-14.02, 0.51, 6.9], [-2.71, 2.21, 6.99], [-4.11, 3.61, 8.43], [-1.85, 0.55, 8.6], [-0.54, 2.1, 10.0], [-2.4, 4.06, 10.41], [-3.61, 0.09, 10.68], [-0.59, 5.99, 11.04], [-1.76, 7.51, 12.54], [-4.11, 4.48, 12.54], [-2.94, 6.0, 14.05], [-0.0, 0.0, 14.54], [-1.18, 4.0, 14.54], [-2.94, 2.0, 15.02], [-4.11, 3.51, 16.53], [-1.76, 0.48, 16.53], [-0.59, 2.0, 18.05], [-2.35, 4.0, 18.53], [-3.53, 0.0, 18.53], [-0.59, 6.0, 19.02], [-1.76, 7.51, 20.53], [-4.11, 4.48, 20.53], [-2.94, 6.0, 22.05], [-0.0, 0.0, 22.53], [-1.18, 4.0, 22.53], [-2.94, 2.0, 23.02], [-4.11, 3.51, 24.53], [-1.76, 0.48, 24.53], [-0.56, 1.99, 26.03], [-2.29, 4.03, 26.5], [-3.46, 0.06, 26.6], [-0.55, 6.02, 27.15], [-1.62, 7.76, 28.47], [-4.0, 4.63, 28.53], [-2.82, 6.32, 29.93], [-1.31, 4.11, 30.47], [-9.32, 0.51, 6.9], [-12.11, 2.21, 6.99], [-13.51, 3.61, 8.43], [-11.25, 0.55, 8.6], [-9.94, 2.1, 10.0], [-11.8, 4.06, 10.41], [-13.01, 0.09, 10.68], [-10.0, 5.99, 11.04], [-11.16, 7.51, 12.54], [-13.51, 4.48, 12.54], [-12.34, 6.0, 14.05], [-9.4, 0.0, 14.54], [-10.58, 4.0, 14.54], [-12.34, 2.0, 15.02], [-13.51, 3.51, 16.53], [-11.16, 0.48, 16.53], [-9.99, 2.0, 18.05], [-11.75, 4.0, 18.53], [-12.93, 0.0, 18.53], [-9.99, 6.0, 19.02], [-11.16, 7.51, 20.53], [-13.51, 4.48, 20.53], [-12.34, 6.0, 22.05], [-9.4, 0.0, 22.53], [-10.58, 4.0, 22.53], [-12.34, 2.0, 23.02], [-13.51, 3.51, 24.53], [-11.16, 0.48, 24.53], [-10.01, 2.02, 26.04], [-11.81, 4.0, 26.53], [-12.88, 7.95, 26.59], [-10.18, 6.07, 27.11], [-11.33, 7.32, 28.88], [-13.59, 4.39, 28.65], [-11.9, 5.31, 30.21], [-9.85, 3.18, 30.27], [-3.29, 6.07, 53.58], [-6.54, 7.92, 53.58], [-3.28, 1.77, 53.58], [-5.7, 2.24, 53.44], [-8.71, 3.92, 53.44], [-5.71, 5.6, 53.44], [-2.0, 3.92, 53.35], [-9.03, 3.92, 50.86], [-5.53, 1.94, 50.86], [-9.05, 7.92, 50.75], [-5.53, 5.9, 50.86], [-4.34, 3.92, 49.89], [-7.85, 5.91, 49.89], [-4.33, 7.92, 49.93], [-7.85, 1.93, 49.89], [-7.85, 5.92, 47.37], [-4.33, 3.92, 47.37], [-7.85, 1.92, 47.37], [-4.33, 7.92, 47.37], [-3.14, 5.92, 46.44], [-6.66, 7.92, 46.44], [-3.14, 1.92, 46.44], [-6.66, 3.92, 46.44], [-6.68, 7.92, 43.9], [-3.15, 5.92, 43.9], [-6.68, 3.92, 43.9], [-3.15, 1.92, 43.9], [-9.01, 3.92, 42.97], [-5.49, 1.92, 42.97], [-9.01, 7.92, 42.97], [-5.49, 5.92, 42.97], [-5.5, 1.92, 40.43], [-9.03, 3.92, 40.43], [-5.5, 5.92, 40.43], [-9.03, 7.92, 40.43], [-7.84, 5.92, 39.51], [-4.31, 3.92, 39.51], [-7.84, 1.92, 39.51], [-4.31, 7.92, 39.51], [-4.33, 3.92, 36.97], [-7.85, 5.92, 36.97], [-4.33, 7.92, 36.97], [-7.85, 1.92, 36.97], [-6.65, 7.93, 36.05], [-3.14, 5.92, 36.09], [-6.65, 3.92, 36.05], [-3.16, 1.92, 36.04], [-3.01, 6.0, 33.57], [-6.76, 7.98, 33.52], [-3.17, 1.8, 33.49], [-6.75, 3.96, 33.53], [-5.45, 1.94, 32.24], [-9.06, 3.84, 32.61], [-5.38, 5.97, 32.62], [-9.11, 7.92, 32.74], [-4.92, 7.82, 30.66], [-10.34, 2.07, 53.58], [-13.59, 3.92, 53.58], [-10.33, 5.77, 53.58], [-12.75, 6.24, 53.44], [-1.66, 7.92, 53.44], [-12.76, 1.6, 53.44], [-9.05, 7.92, 53.35], [-1.98, 7.92, 50.86], [-12.58, 5.94, 50.86], [-2.0, 3.92, 50.75], [-12.59, 1.9, 50.86], [-11.39, 7.92, 49.89], [-0.8, 1.91, 49.89], [-11.38, 3.92, 49.93], [-0.8, 5.93, 49.89], [-0.8, 1.92, 47.37], [-11.38, 7.92, 47.37], [-0.8, 5.92, 47.37], [-11.38, 3.92, 47.37], [-10.19, 1.92, 46.44], [-13.71, 3.92, 46.44], [-10.19, 5.92, 46.44], [-13.71, 7.92, 46.44], [-13.73, 3.92, 43.9], [-10.2, 1.92, 43.9], [-13.73, 7.92, 43.9], [-10.2, 5.92, 43.9], [-1.96, 7.92, 42.97], [-12.54, 5.92, 42.97], [-1.96, 3.92, 42.97], [-12.54, 1.92, 42.97], [-12.56, 5.92, 40.43], [-1.98, 7.92, 40.43], [-12.56, 1.92, 40.43], [-1.98, 3.92, 40.43], [-0.79, 1.92, 39.51], [-11.36, 7.92, 39.51], [-0.79, 5.92, 39.51], [-11.36, 3.92, 39.51], [-11.38, 7.92, 36.97], [-0.8, 1.92, 36.97], [-11.38, 3.92, 36.97], [-0.8, 5.92, 36.97], [-13.69, 3.92, 36.04], [-10.19, 1.93, 36.12], [-13.7, 7.92, 35.94], [-10.19, 5.92, 36.04], [-10.34, 1.91, 33.63], [-13.62, 3.78, 33.49], [-10.26, 5.84, 33.49], [-13.74, 0.08, 33.3], [-12.59, 5.9, 32.42], [-1.97, 7.92, 32.37], [-12.43, 1.96, 32.24], [-1.94, 3.85, 32.8], [-9.16, 0.41, 30.21]], "relaxed_positions_A": [[-4.62, 0.51, 6.9], [-7.41, 2.21, 6.99], [-8.81, 3.61, 8.43], [-6.55, 0.55, 8.6], [-5.24, 2.1, 10.0], [-7.1, 4.06, 10.41], [-8.31, 0.09, 10.68], [-5.29, 5.99, 11.04], [-6.46, 7.51, 12.54], [-8.81, 4.48, 12.54], [-7.64, 6.0, 14.05], [-4.7, 0.0, 14.54], [-5.88, 4.0, 14.54], [-7.64, 2.0, 15.02], [-8.81, 3.51, 16.53], [-6.46, 0.48, 16.53], [-5.29, 2.0, 18.05], [-7.05, 4.0, 18.53], [-8.23, 0.0, 18.53], [-5.29, 6.0, 19.02], [-6.46, 7.51, 20.53], [-8.81, 4.48, 20.53], [-7.64, 6.0, 22.05], [-4.7, 0.0, 22.53], [-5.88, 4.0, 22.53], [-7.64, 2.0, 23.02], [-8.81, 3.51, 24.53], [-6.46, 0.48, 24.53], [-5.27, 1.99, 26.05], [-6.95, 4.05, 26.42], [-8.29, 8.0, 26.5], [-5.21, 6.03, 26.93], [-6.48, 7.47, 28.49], [-8.75, 4.48, 28.31], [-7.7, 5.91, 29.91], [-5.65, 4.13, 30.57], [-14.02, 0.51, 6.9], [-2.71, 2.21, 6.99], [-4.11, 3.61, 8.43], [-1.85, 0.55, 8.6], [-0.54, 2.1, 10.0], [-2.4, 4.06, 10.41], [-3.61, 0.09, 10.68], [-0.59, 5.99, 11.04], [-1.76, 7.51, 12.54], [-4.11, 4.48, 12.54], [-2.94, 6.0, 14.05], [0.0, 0.0, 14.54], [-1.18, 4.0, 14.54], [-2.94, 2.0, 15.02], [-4.11, 3.51, 16.53], [-1.76, 0.48, 16.53], [-0.59, 2.0, 18.05], [-2.35, 4.0, 18.53], [-3.53, 0.0, 18.53], [-0.59, 6.0, 19.02], [-1.76, 7.51, 20.53], [-4.11, 4.48, 20.53], [-2.94, 6.0, 22.05], [0.0, 0.0, 22.53], [-1.18, 4.0, 22.53], [-2.94, 2.0, 23.02], [-4.11, 3.51, 24.53], [-1.76, 0.48, 24.53], [-0.56, 1.98, 26.04], [-2.28, 4.05, 26.45], [-3.43, 0.07, 26.64], [-0.54, 6.03, 27.13], [-1.59, 7.75, 28.51], [-4.01, 4.59, 28.5], [-2.87, 6.27, 29.9], [-1.31, 4.06, 30.46], [-9.32, 0.51, 6.9], [-12.11, 2.21, 6.99], [-13.51, 3.61, 8.43], [-11.25, 0.55, 8.6], [-9.94, 2.1, 10.0], [-11.8, 4.06, 10.41], [-13.01, 0.09, 10.68], [-10.0, 5.99, 11.04], [-11.16, 7.51, 12.54], [-13.51, 4.48, 12.54], [-12.34, 6.0, 14.05], [-9.4, 0.0, 14.54], [-10.58, 4.0, 14.54], [-12.34, 2.0, 15.02], [-13.51, 3.51, 16.53], [-11.16, 0.48, 16.53], [-9.99, 2.0, 18.05], [-11.75, 4.0, 18.53], [-12.93, 0.0, 18.53], [-9.99, 6.0, 19.02], [-11.16, 7.51, 20.53], [-13.51, 4.48, 20.53], [-12.34, 6.0, 22.05], [-9.4, 0.0, 22.53], [-10.58, 4.0, 22.53], [-12.34, 2.0, 23.02], [-13.51, 3.51, 24.53], [-11.16, 0.48, 24.53], [-10.01, 2.02, 26.05], [-11.8, 4.03, 26.5], [-12.87, 7.96, 26.6], [-10.15, 6.06, 27.1], [-11.34, 7.27, 28.9], [-13.63, 4.32, 28.62], [-11.94, 5.27, 30.19], [-9.91, 3.13, 30.27], [-3.29, 6.08, 53.58], [-6.53, 7.93, 53.58], [-3.28, 1.78, 53.58], [-5.7, 2.25, 53.44], [-8.71, 3.93, 53.45], [-5.71, 5.61, 53.44], [-2.0, 3.93, 53.35], [-9.02, 3.93, 50.86], [-5.53, 1.95, 50.86], [-9.04, 7.93, 50.75], [-5.53, 5.91, 50.86], [-4.34, 3.93, 49.89], [-7.85, 5.92, 49.89], [-4.33, 7.93, 49.93], [-7.85, 1.94, 49.89], [-7.85, 5.93, 47.37], [-4.33, 3.93, 47.37], [-7.85, 1.93, 47.37], [-4.33, 7.93, 47.37], [-3.14, 5.93, 46.44], [-6.66, 7.93, 46.44], [-3.14, 1.93, 46.44], [-6.66, 3.93, 46.44], [-6.68, 7.93, 43.9], [-3.15, 5.93, 43.9], [-6.68, 3.93, 43.9], [-3.15, 1.93, 43.9], [-9.01, 3.93, 42.98], [-5.49, 1.93, 42.98], [-9.01, 7.93, 42.98], [-5.49, 5.93, 42.98], [-5.5, 1.93, 40.44], [-9.03, 3.93, 40.44], [-5.5, 5.93, 40.44], [-9.03, 7.93, 40.44], [-7.84, 5.93, 39.51], [-4.31, 3.93, 39.51], [-7.84, 1.93, 39.51], [-4.31, 7.93, 39.51], [-4.33, 3.93, 36.97], [-7.85, 5.93, 36.97], [-4.33, 7.93, 36.97], [-7.85, 1.93, 36.97], [-6.65, 7.94, 36.05], [-3.13, 5.93, 36.09], [-6.65, 3.92, 36.03], [-3.16, 1.93, 36.05], [-2.99, 6.04, 33.57], [-6.76, 8.0, 33.53], [-3.16, 1.83, 33.51], [-6.77, 3.99, 33.52], [-5.45, 1.93, 32.25], [-9.06, 3.86, 32.58], [-5.38, 6.0, 32.64], [-9.11, 7.93, 32.73], [-4.87, 7.8, 30.71], [-10.34, 2.08, 53.58], [-13.58, 3.93, 53.58], [-10.33, 5.78, 53.58], [-12.75, 6.25, 53.44], [-1.66, 7.92, 53.45], [-12.76, 1.61, 53.44], [-9.05, 7.93, 53.35], [-1.97, 7.93, 50.86], [-12.58, 5.95, 50.86], [-1.99, 3.93, 50.75], [-12.58, 1.91, 50.86], [-11.39, 7.93, 49.89], [-0.79, 1.92, 49.89], [-11.38, 3.93, 49.93], [-0.8, 5.94, 49.89], [-0.8, 1.93, 47.37], [-11.38, 7.93, 47.37], [-0.8, 5.93, 47.37], [-11.38, 3.93, 47.37], [-10.19, 1.93, 46.44], [-13.71, 3.93, 46.44], [-10.19, 5.93, 46.44], [-13.71, 7.93, 46.44], [-13.73, 3.93, 43.9], [-10.2, 1.93, 43.9], [-13.73, 7.93, 43.9], [-10.2, 5.93, 43.9], [-1.96, 7.93, 42.98], [-12.54, 5.93, 42.98], [-1.96, 3.93, 42.98], [-12.54, 1.93, 42.98], [-12.55, 5.93, 40.44], [-1.98, 7.93, 40.44], [-12.55, 1.93, 40.44], [-1.98, 3.93, 40.44], [-0.78, 1.93, 39.51], [-11.36, 7.93, 39.51], [-0.78, 5.93, 39.51], [-11.36, 3.93, 39.51], [-11.38, 7.93, 36.97], [-0.8, 1.93, 36.97], [-11.38, 3.93, 36.97], [-0.8, 5.93, 36.97], [-13.69, 3.93, 36.03], [-10.19, 1.93, 36.12], [-13.7, 7.93, 35.93], [-10.19, 5.92, 36.04], [-10.33, 1.93, 33.62], [-13.59, 3.79, 33.48], [-10.27, 5.86, 33.49], [-13.74, 0.11, 33.28], [-12.59, 5.92, 32.38], [-1.98, 7.97, 32.36], [-12.42, 1.97, 32.21], [-1.93, 3.88, 32.8], [-9.23, 0.38, 30.2]], "largest_force_eV_per_A": 0.014}, "notes_on_the_results": {"warnings": ["CdAs₂'s bare levels, and so the dipole, are those of its partly filled plane, and may be far from a real surface's. So may the line-up, where the crystals hardly bond.", "Alone, the slab of InP has states deep in its gap, as a face that isn't fully reconstructed does. Its bare levels, the dipole and the work may therefore be far from a real surface's, and so may the line-up where the crystals hardly bond.", "The joined cell has rearranged, moving an atom of In in InP by 3.7 Å, and another search could end elsewhere.", "Alone, the slab of InP has rearranged, moving an atom of In by 2.6 Å. Its bare levels are that slab's, and the work is measured against it."]}, "run_times": ["structure search with the learned potential PET-MAD and D3 (220 atoms): 682 s on 16 vCPUs (AMD EPYC).", "r²SCAN+rVV10 potentials and edges of a bulk crystal in our DFT code, 2 runs (2 to 6 atoms): 7 to 13 s each on 16 vCPUs (AMD EPYC, Intel Xeon).", "HSE06 band edges of a bulk crystal in our DFT code, 2 runs (2 to 6 atoms): 19 to 24 s each on 16 vCPUs (AMD EPYC, Intel Xeon).", "r²SCAN+rVV10 relaxation of a slab in our DFT code, 5 runs (108 to 220 atoms): 247 to 1,889 s each on 16 vCPUs (AMD EPYC, Intel Xeon).", "r²SCAN+rVV10 single point of a slab in our DFT code, 2 runs (220 atoms): 424 to 452 s each on 60 vCPUs (Intel Xeon).", "r²SCAN+rVV10 single point of a slab in our DFT code, 3 runs (108 to 112 atoms): 210 to 254 s each on 16 vCPUs (AMD EPYC, Intel Xeon)."]}